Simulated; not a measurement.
{"film": "amorphous In–Ga–Zn oxide (In:Ga:Zn = 2:1:2)", "defect": "a doubly ionised oxygen vacancy", "series": "Oxygen vacancies in whole cells of amorphous In–Ga–Zn oxides, from film to film", "method": "Plane-wave PAW DFT in our DFT code, at the one k-point (¼, ¼, ¼) and at the film's own fixed lattice. r²SCAN found the structures, with the middle of a smooth cutoff at 330 eV in the searches and then at 540 eV. HSE06, DD-PBE0 and HISS are single points at those structures, at 510 eV. DD-PBE0 has 1/ε∞ = 0.265 of exact exchange, by the film's calculated ε∞, and HISS is a double range-separated hybrid. An even number of electrons was relaxed without spin, and then tested for a lower magnetic state in r²SCAN, but not in the hybrids. \"HSE06, relaxed\" has each structure converged again in HSE06. The search alone was at the k-point (½, ½, ½). A site is named by the metals about its O in the perfect film. A vacancy's site is the O's place that is left over when all O are matched to those by the least movement. The vacancy was relaxed at every O, and again with each near O halfway into it. Further starts came from a learned potential, which relaxed nine hard shakes at every O, and annealed the 16 lowest sites for 16 ps at up to 900 K. The neutral vacancy was relaxed at every O and about the lowest ionised forms, with metals drawn together, but had no anneal of its own, which may raise the level. A neutral form counts only if it keeps its electrons, though one that gives them to the conduction band may lie lower. A minimum or a hop wasn't kept if its atoms that move over 0.5 Å (16 or more, for a neutral form) form a chain across the cell, and so join their own images. A glass can relax for good when it's disturbed. So at low or limiting minima the defect was undone and the film relaxed, and any gain of over 0.05 eV was added back there, and at each minimum that is nearer to that film than to the first. That test can miss a gain, so a low site may still owe some of its depth to one. It can also find a gain that a form hadn't taken, which puts that form too high. A vacancy's O was put back in its own place and in other holes, 24 of them for the lowest sites. Hops between those minima were then tried in rounds, the likeliest to carry the flow first, by nudged elastic bands, and each saddle was converged and relaxed down both sides. It gets the lesser of their gains, and lies no lower than either. A converged elastic band also joins its own ends, at its top, and a low one that failed to was run longer, with twice the images. A band can step over a narrow saddle or a gain, or pass through a minimum or a hop that spans the cell, and so may join its ends too low. A minimum's chain across the cell was counted from the first film. But once the search had ended, up to two refused minima of charge +2 were tested further, if they lay over 0.05 eV under the lowest and had no chain as counted from a film that had relaxed for good. Each was kept if it stayed that low after more tests for a gain, and also after allowing for its change against plain vacancies in a cell four times as large. A gain that those tests found was also added back at any kept minimum that is nearer to its film than to every earlier one. The long-range barrier is the top of the lowest way that was found from a site to its own periodic image, over the cell's lowest site, without the zero-point energy. The diffusivity D is that of one defect in equilibrium on the whole periodic network, as the mean of three axes. The search aims at the lowest way in any direction, so D is often that of one channel, which repeats from cell to cell. Rates are from harmonic transition-state theory with quantum modes and no thermal expansion, times Skodje and Truhlar's tunnelling factor for a parabolic barrier. A prefactor is one saddle's rate divided by exp(−barrier/kT), so it includes the zero-point energy, which the barrier leaves out. Every method's rate has r²SCAN's prefactor, in which any other mode within 15 cm⁻¹ of zero counts as 15. The modes are the whole cell's, at the search's settings. A site's share of the time includes its vibrations' free energy, and a rate from the lowest site counts only for that site's share. Only the sites and saddles that matter most were converged at 540 eV, and have their own hybrids and modes. The rest keep the search's energies, moved as those moved on average, though a hybrid can reorder them by a few tenths of an eV. A linear fit of ours, of the hybrids' energies to interatomic distances, then picked any further minima of charge +2 that a hybrid might put under the lowest, and up to three of those were converged too. One was passed over if it lay in another relaxed film, or if its own or a neighbour's undoing showed a gain in r²SCAN, or by that fit one of over half its depth in a hybrid. No value is the fit's. It also picked saddles to converge, where their assumed heights made a hybrid's way across seem too low or too high. A step's free energy is never taken as lower than that of either end. Where unconverged minima more than halved D in that way, the weightiest were converged too. A missed hop would make D too low, and a missed deeper site too high. A real film also has rarer and deeper sites than one cell, and other defects that trap, so fewer defects should move more slowly there. A formation energy has the Fermi level at the same method's conduction edge, with the atoms at rest, counts O from ½O₂ and H from ½H₂, and has Kumagai and Oba's correction for a charge's images, as the mean over the cell's converged structures at that charge. The level is the Fermi level at which the lowest forms that were found at the two charges tie, wherever they lie in the cell. It's counted from that edge, so one in the gap is negative. D is the vacancy's, as the net flow of O that it carries, and not a tracer's. D at the edge is for the Fermi level at the conduction edge, if the ionised vacancy freely becomes the cell's lowest neutral one, which is assumed not to move. That one's hops would raise it, and a lower neutral form would lower it. It leaves out the charge +1, and the change in vibrations between those two. In, Ga and Zn count as bonded to O within 2.65, 2.35 and 2.5 Å, and to H within 2.45, 2.2 and 2.25. A bond to O is broken or made if it passes that by 0.15 Å on both sides.", "film's_making": "The film is modelled by 7 cubic, periodic and stoichiometric cells of 161 atoms, with no surface and no hydrogen of their own. A learned potential cooled each from a melt, at 10 K/ps from 1,900 to 700 K, at no pressure. 1 more of this film's cells was dropped for beginning to crystallise. r²SCAN relaxed the cells to zero pressure, though a cube keeps a shear stress of about 1 GPa, and aged them: it put a vacancy (neutral, and +2) or a proton at each O, or a hydride beside each metal atom, relaxed, undid that and relaxed again, and kept any form that was over 0.04 eV lower with no O–O or metal–metal bond. A wider search can still find lower ones. A sputtered or ALD film isn't made so, and its structure may differ.", "known_errors": "An ionised vacancy's change fills much of so small a cell, so one cell's figures are rough. In six cells of different compositions, r²SCAN's search went on with more starts at every O, about 65% more hops and a longer anneal at 1,000 K. That found a lower way across in three, by 0.10 to 0.32 eV, and moved the barrier by 0.13 eV (root mean square; 9%) and D at 300 °C by 0.9 of a decade. In 12 cells the lowest site and the two weightiest saddles were converged again in a cell eight times as large, in r²SCAN at the lower cutoff and with no new search. The heights of 19 saddles moved by 0.27 eV (root mean square; 19% of the mean barrier), and by up to 0.8, while 5 didn't converge. None of those cells was of lowered density. A minimum that is nearer to several relaxed films than to the first takes the greatest of their gains, which may be too much. At the search's own sites every method takes r²SCAN's gain, which the lowest has in about a third of the cells. Some of a site's depth in a hybrid may be a gain of the film's that r²SCAN lacks. The remaining tests were of single hops in such films. At the full cutoff and with opposite finite differences, 12 hops' r²SCAN prefactors moved by 0.08 of a decade (root mean square; 20%), but the harmonic approximation itself wasn't tested. At the same structures, 31 r²SCAN barriers differed in VASP by 0.05 eV (root mean square; 6%). Against the RPA at the same structures, 36 barriers of defects with H were on average 12% lower in r²SCAN, and 7 to 8% in HSE06 and DD-PBE0, while HISS's scattered by 12%. For 24 of bare vacancies, the root mean square difference was 5% in HSE06 and DD-PBE0, 10% in r²SCAN and 14% in HISS.", "lab_check": "We found no measured barrier or rate that is known to be this defect's, so these values are unchecked. Models of films' anneals and transistors' drift that were built on like calculations have missed their tests against measurements.", "cell": {"name": "cell 7", "atoms": "In28 Ga14 Zn28 O91", "side_Å": 12.69, "film's_density_g/cm³": 6.03, "defects_per_cm³": "5e+20"}, "search": "687 relaxations and 630 tried hops gave 546 minima and 300 saddles that were kept. Of those, 6 sites and 14 tops were converged at 540 eV and kept, which in r²SCAN at 300 °C have 100% of the defect's time and 53% of the resistance. The main ones are given.", "lowest_sites": [{"site": "O 78 (In3Zn)", "film's_change": {"furthest_move": "In by 1.43 Å", "move_over_0.5_Å": "2 In, 6 Zn and 6 O", "bonds_broken": "2 In–O, 1 Ga–O and 5 Zn–O", "bonds_made": "4 In–O and 6 Zn–O"}, "over_the_lowest_eV": {"r²SCAN": 0.0, "HSE06": 0.13, "DD-PBE0": 0.19, "HISS": 0.57, "HSE06, relaxed": 0.13}, "share_of_the_defect's_time_in_r²SCAN": {"100 °C": "79%", "400 °C": "65%"}, "notes": ["Here or in a minimum beside it the film itself has relaxed for good, for which 0.19 eV, from the search, was added to every method's energy."]}, {"site": "O 98 (InGaZn2)", "film's_change": {"furthest_move": "Ga by 2.08 Å", "move_over_0.5_Å": "1 Ga, 7 Zn, 8 In and 13 O", "bonds_broken": "12 In–O, 1 Ga–O and 11 Zn–O", "bonds_made": "11 In–O, 2 Ga–O and 8 Zn–O"}, "over_the_lowest_eV": {"r²SCAN": 0.01, "HSE06": 0.0, "DD-PBE0": 0.0, "HISS": 0.0, "HSE06, relaxed": 0.0}, "share_of_the_defect's_time_in_r²SCAN": {"100 °C": "1%", "400 °C": "2%"}}, {"site": "O 98 (InGaZn2)", "film's_change": {"furthest_move": "Zn by 2.06 Å", "move_over_0.5_Å": "7 Zn, 7 In, 1 Ga and 11 O", "bonds_broken": "9 In–O and 10 Zn–O", "bonds_made": "10 In–O, 1 Ga–O and 8 Zn–O"}, "over_the_lowest_eV": {"r²SCAN": 0.03, "HSE06": 0.0, "DD-PBE0": 0.0, "HISS": 0.04, "HSE06, relaxed": 0.0}, "share_of_the_defect's_time_in_r²SCAN": {"100 °C": "0%", "400 °C": "1%"}}], "lowest_way_across_in_r²SCAN": {"steps": 26, "sites": "O 129 (In2Zn2), O 115 (In2Zn2), O 98 (InGaZn2), O 138 (In2Zn), O 74 (In3), O 111 (In3Ga), O 87 (InGaZn), O 144 (InZn2), O 122 (InZn3), O 119 (In3Ga), O 82 (In2Zn2), O 129 (In2Zn2)"}, "limiting_steps": [{"step": "O moves into the vacancy", "top": "a saddle", "sites": ["In3Ga", "InZn2"], "O_moves_Å": 2.24, "film's_change": {"furthest_move": "O by 2.39 Å", "move_over_0.5_Å": "5 O and 3 Zn", "bonds_broken": "3 In–O and 5 Zn–O", "bonds_made": "4 In–O and 5 Zn–O"}, "moving_O's_metals": "Zn at 1.90 Å (4 O), In at 2.05 Å (5 O), In at 2.13 Å (6 O)", "atoms_within_3.5_Å_of_the_moving_O_xyz": "O 0.00 0.00 0.00; Zn -1.09 1.31 0.85; In -0.50 -1.44 -1.38; In 1.96 0.61 -0.57; O 1.74 -1.62 -1.09; O 0.07 2.67 -0.19; O 2.55 -0.15 1.32; O 0.14 1.56 2.42; O -2.52 -1.01 -1.21; In -0.61 2.09 -2.22; O -0.28 -0.22 -3.11; Ga 1.54 0.45 2.74; O 1.71 1.66 -2.41; O -2.06 -1.83 2.07; O -3.07 1.42 0.81; In 2.58 -2.22 0.78", "imaginary_wavenumber_cm⁻¹": 90, "over_the_lowest_site_eV": {"r²SCAN": 1.45, "HSE06": 1.52, "DD-PBE0": 1.56, "HISS": 1.82, "HSE06, relaxed": 1.52}, "prefactor_from_r²SCAN's_lowest_site_THz": {"100 °C": 42.0, "200 °C": 53.0, "300 °C": 60.0, "400 °C": 64.0}, "share_of_the_network's_resistance_in_r²SCAN": {"100 °C": "12%", "400 °C": "19%"}}, {"step": "O moves into the vacancy", "top": "a saddle", "sites": ["In2Zn2", "In2Zn2"], "O_moves_Å": 1.92, "film's_change": {"furthest_move": "O by 1.92 Å", "move_over_0.5_Å": "1 O", "bonds_broken": "1 In–O and 1 Zn–O", "bonds_made": "1 In–O and 1 Zn–O"}, "moving_O's_metals": "Zn at 1.91 Å (4 O), In at 2.05 Å (5 O), In at 2.37 Å (5 O), Zn at 2.48 Å (4 O)", "atoms_within_3.5_Å_of_the_moving_O_xyz": "O 0.00 0.00 0.00; Zn 0.14 -1.90 0.09; In -0.13 1.94 -0.66; In 2.05 -0.11 -1.19; Zn -0.23 -0.45 2.43; O 2.21 -1.61 0.29; O 1.99 1.92 -0.95; O 1.52 0.06 2.57; O -1.66 -2.49 -0.50; O -2.15 2.40 -0.38; O -3.27 -0.44 0.64; Zn -2.45 -1.38 -1.87", "imaginary_wavenumber_cm⁻¹": 118, "over_the_lowest_site_eV": {"HSE06": 1.47, "DD-PBE0": 1.51, "HISS": 1.8, "HSE06, relaxed": 1.47}, "prefactor_from_r²SCAN's_lowest_site_THz": {"100 °C": 3.0, "200 °C": 3.8, "300 °C": 4.3, "400 °C": 4.6}, "share_of_the_network's_resistance_in_r²SCAN": {"100 °C": "11%", "400 °C": "8%"}}, {"step": "O moves into the vacancy", "top": "a saddle", "sites": ["InGa2", "In2Zn"], "O_moves_Å": 1.98, "film's_change": {"furthest_move": "O by 1.98 Å", "move_over_0.5_Å": "4 O", "bonds_broken": "3 In–O and 1 Zn–O", "bonds_made": "2 In–O and 2 Ga–O"}, "moving_O's_metals": "Ga at 1.83 Å (4 O), In at 2.21 Å (5 O), In at 2.42 Å (6 O)", "atoms_within_3.5_Å_of_the_moving_O_xyz": "O 0.00 0.00 0.00; Ga -1.25 0.30 -1.31; In 1.95 0.86 -0.59; In -0.99 -0.84 2.04; Ga 0.63 -2.36 -0.02; O 2.11 -1.31 -0.48; O -1.00 1.32 2.15; O 1.38 -0.64 2.34; O -1.48 2.11 -1.17; O -0.50 -0.55 -2.78; O -0.87 -2.60 0.99; O -2.95 -0.41 -1.12; In -1.09 2.92 0.83; Zn 0.76 1.15 2.98", "imaginary_wavenumber_cm⁻¹": 62, "over_the_lowest_site_eV": {"HSE06": 1.47, "DD-PBE0": 1.51, "HISS": 1.79, "HSE06, relaxed": 1.44}, "prefactor_from_r²SCAN's_lowest_site_THz": {"100 °C": 10.0, "200 °C": 14.0, "300 °C": 16.0, "400 °C": 17.0}, "share_of_the_network's_resistance_in_r²SCAN": {"100 °C": "10%", "400 °C": "7%"}, "sets_the_barrier_in": ["HISS"]}, {"step": "O moves into the vacancy", "top": "a saddle", "sites": ["In2Zn2", "In2Zn2"], "O_moves_Å": 1.79, "film's_change": {"furthest_move": "O by 1.79 Å", "move_over_0.5_Å": "1 O", "bonds_broken": "1 In–O", "bonds_made": "2 In–O and 1 Zn–O"}, "moving_O's_metals": "Zn at 1.93 Å (4 O), In at 2.05 Å (5 O), Zn at 2.35 Å (4 O), In at 2.47 Å (5 O)", "imaginary_wavenumber_cm⁻¹": 115, "over_the_lowest_site_eV": {"r²SCAN": 1.32, "HSE06": 1.49, "DD-PBE0": 1.55, "HISS": 1.93, "HSE06, relaxed": 1.5}, "prefactor_from_r²SCAN's_lowest_site_THz": {"100 °C": 15.0, "200 °C": 16.0, "300 °C": 17.0, "400 °C": 18.0}, "share_of_the_network's_resistance_in_r²SCAN": {"100 °C": "6%", "400 °C": "2%"}, "sets_the_barrier_in": ["r²SCAN"]}, {"step": "O moves into the vacancy", "top": "a saddle", "sites": ["In3", "In2Zn2"], "O_moves_Å": 1.62, "film's_change": {"furthest_move": "O by 1.62 Å", "move_over_0.5_Å": "4 O, 1 In and 1 Zn", "bonds_broken": "6 In–O and 2 Zn–O", "bonds_made": "3 In–O and 1 Zn–O"}, "moving_O's_metals": "Zn at 1.90 Å (4 O), In at 2.08 Å (6 O)", "imaginary_wavenumber_cm⁻¹": 76, "over_the_lowest_site_eV": {"r²SCAN": 1.09, "HISS": 1.8}, "prefactor_from_r²SCAN's_lowest_site_THz": {"100 °C": 24.0, "200 °C": 24.0, "300 °C": 24.0, "400 °C": 24.0}, "share_of_the_network's_resistance_in_r²SCAN": {"100 °C": "0%", "400 °C": "0%"}, "sets_the_barrier_in": ["HSE06", "DD-PBE0", "HSE06, relaxed"], "notes": ["Here or in a minimum beside it the film itself has relaxed for good, for which 0.11 eV, from the search, was added to every method's energy."]}], "long-range_barrier_eV": {"r²SCAN": 1.32, "HISS": 1.79}, "its_range_across_methods": {"eV": 0.49, "percent_of_their_mean": 35}, "that_barrier_plus_the_lowest_site's_formation_energy_eV": {"r²SCAN": 3.01, "HISS": 4.36}, "plainly_relaxed_vacancies_over_the_lowest_site_in_r²SCAN_eV": {"least": 0.4, "median": 1.46}, "level_(+2/0)_between_the_lowest_forms,_from_the_conduction_edge_eV": {"r²SCAN": 0.37, "HSE06": 0.15, "DD-PBE0": -0.19, "HISS": -0.07, "HSE06, relaxed": 0.12}, "diffusivity": {"100 °C": {"log10_of_D_in_cm²/s": {"r²SCAN": -19.3, "HSE06": -19.1, "DD-PBE0": -19.5, "HISS": -23.0, "HSE06, relaxed": -19.0}, "range_in_decades": 4.0, "log10_of_D_at_the_edge": {"r²SCAN": -19.3, "HSE06": -19.1, "DD-PBE0": -24.2, "HISS": -25.0, "HSE06, relaxed": -19.0}}, "200 °C": {"log10_of_D_in_cm²/s": {"r²SCAN": -15.3, "HSE06": -15.2, "DD-PBE0": -15.4, "HISS": -18.1, "HSE06, relaxed": -15.1}, "range_in_decades": 3.0, "log10_of_D_at_the_edge": {"r²SCAN": -15.3, "HSE06": -15.2, "DD-PBE0": -19.0, "HISS": -19.6, "HSE06, relaxed": -15.1}}, "300 °C": {"log10_of_D_in_cm²/s": {"r²SCAN": -12.8, "HSE06": -12.7, "DD-PBE0": -12.8, "HISS": -14.9, "HSE06, relaxed": -12.6}, "range_in_decades": 2.3, "log10_of_D_at_the_edge": {"r²SCAN": -12.8, "HSE06": -12.7, "HSE06, relaxed": -12.6}}, "400 °C": {"log10_of_D_in_cm²/s": {"r²SCAN": -11.0, "HSE06": -10.9, "DD-PBE0": -11.0, "HISS": -12.7, "HSE06, relaxed": -10.9}, "range_in_decades": 1.8, "log10_of_D_at_the_edge": {"r²SCAN": -11.0, "HSE06": -10.9, "DD-PBE0": -13.3, "HISS": -13.7, "HSE06, relaxed": -10.9}}}, "Arrhenius_fit_of_D": {"activation_energy_eV": {"r²SCAN": 1.38, "HISS": 1.72}, "log10_of_D0_in_cm²/s": {"r²SCAN": -0.7, "HSE06": -0.7, "DD-PBE0": -0.5, "HISS": 0.2, "HSE06, relaxed": -0.8}}, "notes": ["The defect was undone at 70 minima of charge +2, and gains of up to 0.52 eV were added back at 86 of all 546."], "run_times": ["rough r²SCAN relaxations of a search, in our DFT code, 203 runs (161 atoms): 8 to 40 s each on one H200.", "rough r²SCAN searches for saddles, from guesses or nudged elastic bands, with their descents, in our DFT code, 200 runs (160 atoms): 31 to 142 s each on one H200.", "rough r²SCAN searches for saddles, from guesses or nudged elastic bands, with their descents, in our DFT code, 10 runs (160 atoms): 35 to 111 s each on one H100.", "rough r²SCAN relaxations of a search, in our DFT code, 7 runs (161 atoms): 9 to 25 s each on one H100.", "rough r²SCAN nudged elastic bands with twice the images, and their saddles and descents, in our DFT code, 4 runs (160 atoms): 42 to 68 s each on one H200.", "r²SCAN relaxation and single point, in our DFT code, 7 runs (160 atoms): 12 to 20 s each on one H200.", "single points in HSE06, DD-PBE0, HISS, with the search for lower states, in our DFT code, 16 runs (160 atoms): 35 to 64 s each on one H200.", "HSE06 relaxation and single point, in our DFT code, 7 runs (160 atoms): 19 to 32 s each on one H200.", "the whole cell's rough r²SCAN force constants, by finite differences, in our DFT code, 15 runs (160 atoms): 102 to 167 s each on one H200.", "r²SCAN saddle search and single point, in our DFT code, 9 runs (160 atoms): 13 to 23 s each on one H200.", "HSE06 saddle search and single point, in our DFT code, 8 runs (160 atoms): 25 to 42 s each on one H200.", "HSE06 saddle search and single point, in our DFT code, 4 runs (160 atoms): 27 to 29 s each on one H100.", "the molecule O₂ in each method, in our DFT code (2 atoms): 48 s on one H200.", "r²SCAN saddle search and single point, in our DFT code, 3 runs (160 atoms): 184 to 206 s each on 8 vCPUs (AMD EPYC).", "single points in HSE06, DD-PBE0, HISS, with the search for lower states, in our DFT code, 3 runs (160 atoms): 42 to 55 s each on one H100.", "the whole cell's rough r²SCAN force constants, by finite differences, in our DFT code, 3 runs (160 atoms): 136 to 142 s each on one H100."]}